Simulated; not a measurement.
{"material": "I4/mmm ZrH₂(101) on Pm-3m LaAlO₃(110)", "family": "metals on semiconductors and insulators", "design": {"substrate": "LaAlO3 Pm-3m", "film": "ZrH2", "fit": 1}, "method": "One abrupt interface between two stoichiometric slabs in vacuum, at 0 K, with the film strained to the substrate. Indices are on the axes of each space group's standard setting. Each crystal was relaxed beforehand in r²SCAN+rVV10 in VASP. The learned potential PET-MAD ranked its faces and endings, and with D3 chose the arrangement, and but for magnetic metals and some other magnets set the film's thinning and inner displacements and each slab's far face, which DFT holds as they are. r²SCAN+rVV10 in our DFT code (PAW, 480 eV, dipole correction) relaxed up to 6 Å on each side of the interface, and the same atoms of each slab alone, for up to three pairs of endings. The values are those of the pair with the highest work of separation less the cost of its two cuts, which is the potential's less what the bare slabs gain in DFT. Band edges are those of the unstrained bulk crystals in HSE06, plus any spin–orbit shift from r²SCAN in VASP, lined up by the atoms' potentials in each slab's middle, and followed to the interface along any field there.", "check_against_measurements": {"summary": "The barriers were compared with published measurements on 249 pairs, whatever face was measured and with a pair's two barriers related by its measured gap, and were 0.45 eV off for electrons and 0.53 for holes (root mean square), with the largest misses on wide gaps. Their differences between two substrates under one metal beat predicting none, though for electrons only narrowly without the gaps of over 5 eV, but those between two metals on one substrate didn't: they were 0.44 eV off against 0.38, though 70% of those measured at 0.2 eV or more had the right sign. The works were compared with those of 62 pairs, mostly from liquid drops on ceramics or glass and then raised by 28% (the median by which the solid metals' calculated surface energies exceed their liquids' measured surface tensions), and were 0.76 J/m² too high on average, most of all on nitrides, SiC and diamond, and their differences were worse than predicting none (1.04 against 0.54 J/m²). The dipole is unchecked. Where two metals' barriers were calculated to differ by 0.65 eV or more, the measured difference was typically a third of that, so a ranking of metals is the calculation's, and may not hold in real contacts. The 25 electron barriers that were calculated at 0.6 eV or less, with 1.5 eV or more for holes, were 0.5 eV too low on average. About a fifth of the library was added after this comparison: most of its magnets, ordered alloys and semimetals, every crystal of over 24 atoms, and those with Pr, Nd or a noble gas. Eleven electron barriers with those metals, seven of them Cr's, were then 0.77 eV off, or 0.43 without Cr on BN, which was 2.2 eV too low. Three more were stopped unfinished.", "properties": {"electron barrier": {"bar": "missed, with an error in a change of substrate of 0.63 eV, against a bar of 0.40 and 1.31 for predicting no change", "least_change_taken_as_resolved": "0.65 eV"}, "hole barrier": {"bar": "missed, with an error in a change of substrate of 0.80 eV, against a bar of 0.40 and 1.71 for predicting no change", "least_change_taken_as_resolved": "0.8 eV"}}, "failed": {"a barrier's change between two metals on one substrate": "an error of 0.44 eV, against a bar of 0.40 and 0.38 for predicting no change", "work of separation": "an error in a change of 1.04 J/m², against a bar of 0.45 and 0.54 for predicting no change"}}, "known_limit": "Against measurements of liquid metals on crystals with a gap, this method's works of separation did worse than predicting no change. They are those of ideal, clean faces, and can be many times the measured ones, above all on diamond, SiC and nitrides.", "warnings": ["Nothing tests how far the two crystals would react in time, or whether this interface could be grown. Other faces, endings or oxygen contents can give very different values."], "caution": "Some of these results are doubtful; see the notes after them.", "substrate": {"formula": "LaAlO3", "space_group": "Pm-3m", "lattice_lengths_A": [3.775, 3.775, 3.775], "face": "(110)", "cells_in_the_ending": 1, "outer_planes_before_relaxing": "O, LaAlO at 1.3 Å, O₂ at 2.7 Å (the cut goes through a plane of O₂, and leaves it partly filled, with O)", "on_the_relaxed_bare_face": "each element's outermost atom lies at a depth of 0.0 Å for O, 0.9 Å for La and 1.1 Å for Al", "hse06_gap_eV": 4.87, "r2scan_rvv10_gap_without_spin_orbit_coupling_eV": 4.0, "spin_orbit_coupling_included": true, "bare_ionisation_energy_eV": 7.39, "bare_electron_affinity_eV": 2.53}, "film": {"formula": "ZrH2", "space_group": "I4/mmm", "lattice_lengths_A": [3.508, 3.508, 4.443], "face": "(101)", "cells_in_the_ending": 1, "outer_planes_before_relaxing": "H, Zr at 0.7 Å, H at 1.4 Å, H at 2.8 Å", "on_the_relaxed_bare_face": "each element's outermost atom lies at a depth of 0.0 Å for H and 0.9 Å for Zr", "note": "The lattice lengths are the unstrained crystal's, and the bare levels the strained film's.", "bare_work_function_eV": 3.75}, "fit": "8 cells of ZrH₂(101) on 4 of LaAlO₃(110), with [1-1-1] along [1-11], in 80.6 Å² and 236 atoms; the film is strained by +3.8% and −2.2% in the plane and −0.8% along its normal", "values": {"electron_barrier_eV": 0.6, "hole_barrier_eV": 4.27, "work_of_separation_J_per_m2": 1.59, "shortest_distance_across_A": 1.87, "interface_dipole_eV": 0.62}, "standard_errors": {}, "definitions": {"electron_barrier_eV": "The substrate's conduction edge less the Fermi level.", "hole_barrier_eV": "The Fermi level less the substrate's valence edge.", "work_of_separation_J_per_m2": "The energy to part the interface into two relaxed slabs, with the film still strained.", "shortest_distance_across_A": "The shortest distance between an atom of the substrate and one of the film.", "interface_dipole_eV": "How far joining raises the film's levels against the substrate's, from where a common vacuum level puts them."}, "search": ["the learned potential PET-MAD, with D3's dispersion, relaxed 32 placings, and has a work of separation of 1.68 J/m² for this one", "LaAlO₃ ends, before relaxing and in one cell of its face, in O, LaAlO at 1.3 Å, O₂ at 2.7 Å (the cut goes through a plane of O₂, and leaves it partly filled, with O)", "ZrH₂ ends, before relaxing and in one cell of its face, in H, Zr at 0.7 Å, H at 1.4 Å, H at 2.8 Å"], "other_endings": [], "bonding": "shortest distance across 1.87 Å (H–Al, the film's atom first); contacts within 1.17 times their covalent radii and 0.7 Å of both atoms' shortest: Zr–O 7.4 per nm² at 2.08–2.66 Å, H–La 2.5 per nm² at 2.33–2.66 Å", "structure": {"cell_A": [[3.775, 5.338, 0.0], [-11.325, 5.338, 0.0], [0.0, 0.0, 43.2]], "symbols": "O La Al O O O La Al O O O La Al O O O La Al O O O La Al O O O La Al O O O La Al O O O La Al O O O La Al O O O La Al O O O La Al O O O La Al O O O La Al O O O La Al O O O La Al O O O La Al O O O La Al O O O La Al O O O La Al O O O La Al O O O La Al O O O La Al O O O La Al O O O La Al O O O La Al O O O La Al O O O La Al O O O La Al O O H Zr H H Zr H H Zr H H Zr H H Zr H H Zr H H Zr H H Zr H H Zr H H Zr H H Zr H H Zr H H Zr H H Zr H H Zr H H Zr H H Zr H H Zr H H Zr H H Zr H H Zr H H Zr H H Zr H H Zr H H Zr H H Zr H H Zr H H Zr H H Zr H H Zr H H Zr H H Zr H", "substrate_atoms": 140, "positions_from_the_learned_potential_A": [[-5.66, 9.66, 7.01], [-7.55, 10.61, 7.98], [-5.66, 8.16, 8.09], [-7.55, 7.87, 7.91], [-5.66, 6.62, 9.22], [-5.66, 9.23, 9.54], [-7.55, 7.99, 10.72], [-9.44, 5.34, 10.7], [0.0, 0.02, 10.7], [-5.66, 9.4, 12.1], [-5.66, 6.72, 11.99], [-7.55, 5.34, 13.37], [-5.66, 8.01, 13.37], [-7.55, 8.01, 13.37], [-5.66, 6.67, 14.71], [-5.66, 9.34, 14.71], [-7.55, 8.01, 16.04], [-5.66, 5.34, 16.04], [-7.55, 5.34, 16.04], [-5.66, 9.34, 17.38], [-5.66, 6.67, 17.38], [-7.55, 5.34, 18.71], [-5.66, 8.01, 18.71], [-7.55, 8.01, 18.71], [-5.67, 6.7, 20.11], [-5.68, 9.37, 20.02], [-7.54, 7.99, 21.3], [-5.68, 5.32, 21.39], [-7.57, 5.36, 21.39], [-5.69, 9.24, 22.6], [-5.72, 6.62, 22.87], [-7.51, 5.3, 24.02], [-5.65, 8.11, 24.03], [-7.52, 7.89, 24.45], [-5.63, 9.68, 25.05], [-5.66, 4.32, 7.01], [-7.55, 5.28, 7.98], [-5.66, 2.82, 8.09], [-3.77, 7.87, 7.91], [-1.89, 6.62, 9.22], [-5.66, 3.9, 9.54], [-3.78, 7.99, 10.72], [-5.66, 5.34, 10.7], [-7.55, 5.36, 10.7], [-5.66, 4.06, 12.1], [-1.89, 6.72, 11.99], [-3.77, 5.34, 13.37], [-1.89, 8.01, 13.37], [-3.77, 8.01, 13.37], [-1.89, 6.67, 14.71], [-5.66, 4.0, 14.71], [-3.77, 8.01, 16.04], [-1.89, 5.34, 16.04], [-3.77, 5.34, 16.04], [-5.66, 4.0, 17.38], [-1.89, 6.67, 17.38], [-3.77, 5.34, 18.71], [-1.89, 8.01, 18.71], [-3.77, 8.01, 18.71], [-1.89, 6.7, 20.11], [-5.67, 4.03, 20.02], [-3.77, 7.98, 21.33], [-1.89, 5.33, 21.39], [-3.79, 5.32, 21.44], [-5.77, 3.89, 22.6], [-1.93, 6.59, 22.82], [-3.77, 5.29, 24.1], [-5.66, 2.68, 24.05], [-3.83, 7.83, 24.23], [-5.69, 4.21, 25.07], [1.89, 4.32, 7.01], [0.0, 5.28, 7.98], [1.89, 2.82, 8.09], [0.0, 2.53, 7.91], [-9.44, 6.62, 9.22], [1.89, 3.9, 9.54], [-0.0, 2.65, 10.72], [1.89, 5.34, 10.7], [0.0, 5.36, 10.7], [1.89, 4.06, 12.1], [-9.44, 6.72, 11.99], [0.0, 0.0, 13.37], [-9.44, 8.01, 13.37], [0.0, 2.67, 13.37], [-9.44, 6.67, 14.71], [1.89, 4.0, 14.71], [0.0, 2.67, 16.04], [-9.44, 5.34, 16.04], [0.0, 0.0, 16.04], [1.89, 4.0, 17.38], [-9.44, 6.67, 17.38], [0.0, 0.0, 18.71], [-9.44, 8.01, 18.71], [0.0, 2.67, 18.71], [-9.44, 6.72, 20.12], [1.9, 4.01, 20.08], [0.01, 2.68, 21.33], [-9.44, 5.33, 21.38], [0.01, 0.04, 21.43], [1.97, 3.96, 22.74], [-9.4, 6.63, 22.91], [-7.53, 10.66, 24.05], [1.9, 2.75, 24.09], [0.02, 2.58, 24.22], [1.75, 4.1, 25.39], [-1.89, 4.32, 7.01], [-3.77, 5.28, 7.98], [-1.89, 2.82, 8.09], [-3.77, 2.53, 7.91], [-1.89, 1.28, 9.22], [-1.89, 3.9, 9.54], [-3.78, 2.65, 10.72], [-1.89, 5.34, 10.7], [-3.77, 5.36, 10.7], [-1.89, 4.06, 12.1], [-1.89, 1.38, 11.99], [0.0, 5.34, 13.37], [-1.89, 2.67, 13.37], [-3.77, 2.67, 13.37], [-1.89, 1.33, 14.71], [-1.89, 4.0, 14.71], [-3.77, 2.67, 16.04], [1.89, 5.34, 16.04], [0.0, 5.34, 16.04], [-1.89, 4.0, 17.38], [-1.89, 1.33, 17.38], [0.0, 5.34, 18.71], [-1.89, 2.67, 18.71], [-3.77, 2.67, 18.71], [-1.87, 1.37, 20.12], [-1.87, 4.03, 20.04], [-3.8, 2.67, 21.36], [1.91, 5.34, 21.42], [0.03, 5.36, 21.43], [-1.8, 3.94, 22.64], [-1.84, 1.25, 22.9], [-0.03, 5.33, 24.04], [-1.89, 2.74, 24.01], [-3.76, 2.63, 23.91], [-1.96, 4.13, 25.22], [-1.89, 1.85, 36.19], [0.11, 6.51, 35.33], [-0.32, 2.48, 34.7], [-0.15, 6.45, 33.31], [-0.58, 2.43, 32.58], [-2.41, 1.74, 31.91], [-0.75, 2.38, 30.53], [-2.59, 1.7, 29.92], [-0.64, 6.38, 29.27], [-2.79, 1.72, 27.9], [-2.58, 3.68, 27.2], [-1.23, 2.14, 26.51], [-0.01, 4.52, 36.19], [-1.78, 3.84, 35.33], [1.57, 5.15, 34.7], [-2.04, 3.78, 33.31], [1.31, 5.1, 32.58], [-0.52, 4.41, 31.91], [1.13, 5.04, 30.53], [-0.67, 4.36, 29.84], [-2.5, 3.7, 29.25], [-0.69, 4.38, 27.7], [-0.86, 6.46, 27.27], [0.72, 6.26, 26.05], [-8.03, 9.19, 36.19], [1.52, 3.17, 35.33], [-6.46, 9.82, 34.7], [1.27, 3.11, 33.31], [-6.71, 9.77, 32.58], [-8.54, 9.08, 31.91], [-6.94, 9.72, 30.52], [2.57, 3.67, 29.83], [0.76, 2.98, 29.05], [2.4, 3.54, 27.76], [2.34, 5.56, 27.11], [-7.41, 9.76, 26.55], [-9.92, 6.52, 36.19], [-0.36, 0.5, 35.33], [-8.34, 7.15, 34.7], [-0.62, 0.44, 33.31], [-8.6, 7.1, 32.58], [-10.43, 6.41, 31.91], [-8.82, 7.05, 30.51], [0.68, 1.02, 29.85], [2.64, 5.68, 29.15], [0.47, 0.98, 27.73], [0.6, 2.89, 26.94], [-9.29, 6.9, 26.1], [-4.72, 8.52, 36.19], [-6.5, 7.84, 35.33], [-6.93, 3.82, 34.7], [-6.76, 7.79, 33.31], [-7.18, 3.76, 32.58], [-5.24, 8.41, 31.91], [-7.42, 3.74, 30.53], [-5.47, 8.38, 29.86], [-7.27, 7.69, 29.07], [-5.64, 8.37, 27.72], [-9.3, 4.99, 27.07], [-7.69, 3.77, 26.65], [-6.61, 5.85, 36.19], [-8.39, 5.17, 35.33], [-5.04, 6.49, 34.7], [-8.64, 5.12, 33.31], [-5.3, 6.43, 32.58], [-7.13, 5.74, 31.91], [-5.51, 6.4, 30.52], [-7.34, 5.72, 29.86], [-9.16, 5.03, 29.17], [-7.46, 5.72, 27.73], [-7.43, 7.63, 26.95], [-5.8, 6.47, 26.25], [-5.2, 2.52, 36.19], [-3.19, 7.18, 35.33], [-3.63, 3.15, 34.7], [-3.45, 7.12, 33.31], [-3.88, 3.09, 32.58], [-1.94, 7.75, 31.91], [-4.07, 3.07, 30.54], [-2.13, 7.74, 29.91], [-3.96, 7.06, 29.19], [-2.29, 7.82, 27.83], [-5.86, 4.46, 27.12], [-4.38, 3.03, 26.65], [-3.31, 5.18, 36.19], [-5.08, 4.51, 35.33], [-1.74, 5.82, 34.7], [-5.34, 4.45, 33.31], [-1.99, 5.76, 32.58], [-3.82, 5.08, 31.91], [-2.16, 5.73, 30.54], [-3.99, 5.07, 29.88], [-5.82, 4.4, 29.24], [-4.01, 5.13, 27.73], [-4.08, 7.14, 27.17], [-1.79, 6.72, 25.38]], "relaxed_positions_A": [[-5.66, 9.66, 7.01], [-7.55, 10.61, 7.98], [-5.66, 8.16, 8.09], [-7.55, 7.87, 7.91], [-5.66, 6.62, 9.22], [-5.66, 9.23, 9.54], [-7.55, 7.99, 10.72], [-9.44, 5.34, 10.7], [0.0, 0.02, 10.7], [-5.66, 9.4, 12.1], [-5.66, 6.72, 11.99], [-7.55, 5.34, 13.37], [-5.66, 8.01, 13.37], [-7.55, 8.01, 13.37], [-5.66, 6.67, 14.71], [-5.66, 9.34, 14.71], [-7.55, 8.01, 16.04], [-5.66, 5.34, 16.04], [-7.55, 5.34, 16.04], [-5.66, 9.34, 17.38], [-5.66, 6.67, 17.38], [-7.55, 5.34, 18.71], [-5.66, 8.01, 18.71], [-7.55, 8.01, 18.71], [-5.67, 6.72, 20.1], [-5.68, 9.39, 19.99], [-7.53, 7.99, 21.35], [-5.67, 5.32, 21.39], [-7.57, 5.36, 21.36], [-5.71, 9.22, 22.58], [-5.71, 6.61, 22.85], [-7.51, 5.3, 24.03], [-5.65, 8.1, 24.08], [-7.57, 7.95, 24.33], [-5.64, 9.7, 25.04], [-5.66, 4.32, 7.01], [-7.55, 5.28, 7.98], [-5.66, 2.82, 8.09], [-3.77, 7.87, 7.91], [-1.89, 6.62, 9.22], [-5.66, 3.9, 9.54], [-3.78, 7.99, 10.72], [-5.66, 5.34, 10.7], [-7.55, 5.36, 10.7], [-5.66, 4.06, 12.1], [-1.89, 6.72, 11.99], [-3.77, 5.34, 13.37], [-1.89, 8.01, 13.37], [-3.77, 8.01, 13.37], [-1.89, 6.67, 14.71], [-5.66, 4.0, 14.71], [-3.77, 8.01, 16.04], [-1.89, 5.34, 16.04], [-3.77, 5.34, 16.04], [-5.66, 4.0, 17.38], [-1.89, 6.67, 17.38], [-3.77, 5.34, 18.71], [-1.89, 8.01, 18.71], [-3.77, 8.01, 18.71], [-1.88, 6.7, 20.08], [-5.67, 4.05, 19.98], [-3.78, 7.97, 21.4], [-1.89, 5.33, 21.38], [-3.78, 5.33, 21.38], [-5.71, 3.89, 22.57], [-1.9, 6.59, 22.79], [-3.77, 5.33, 24.14], [-5.65, 2.69, 24.03], [-3.79, 7.9, 24.06], [-5.69, 4.21, 25.06], [1.89, 4.32, 7.01], [0.0, 5.28, 7.98], [1.89, 2.82, 8.09], [0.0, 2.53, 7.91], [-9.44, 6.62, 9.22], [1.89, 3.9, 9.54], [-0.0, 2.65, 10.72], [1.89, 5.34, 10.7], [0.0, 5.36, 10.7], [1.89, 4.06, 12.1], [-9.44, 6.72, 11.99], [0.0, 0.0, 13.37], [-9.44, 8.01, 13.37], [0.0, 2.67, 13.37], [-9.44, 6.67, 14.71], [1.89, 4.0, 14.71], [0.0, 2.67, 16.04], [-9.44, 5.34, 16.04], [0.0, 0.0, 16.04], [1.89, 4.0, 17.38], [-9.44, 6.67, 17.38], [0.0, 0.0, 18.71], [-9.44, 8.01, 18.71], [0.0, 2.67, 18.71], [-9.44, 6.72, 20.1], [1.9, 4.03, 20.03], [0.01, 2.66, 21.36], [-9.44, 5.32, 21.39], [0.0, 0.03, 21.38], [1.93, 3.94, 22.69], [-9.43, 6.62, 22.88], [-7.55, 10.65, 24.08], [1.89, 2.75, 24.06], [0.01, 2.59, 24.17], [1.73, 4.11, 25.39], [-1.89, 4.32, 7.01], [-3.77, 5.28, 7.98], [-1.89, 2.82, 8.09], [-3.77, 2.53, 7.91], [-1.89, 1.28, 9.22], [-1.89, 3.9, 9.54], [-3.78, 2.65, 10.72], [-1.89, 5.34, 10.7], [-3.77, 5.36, 10.7], [-1.89, 4.06, 12.1], [-1.89, 1.38, 11.99], [0.0, 5.34, 13.37], [-1.89, 2.67, 13.37], [-3.77, 2.67, 13.37], [-1.89, 1.33, 14.71], [-1.89, 4.0, 14.71], [-3.77, 2.67, 16.04], [1.89, 5.34, 16.04], [0.0, 5.34, 16.04], [-1.89, 4.0, 17.38], [-1.89, 1.33, 17.38], [0.0, 5.34, 18.71], [-1.89, 2.67, 18.71], [-3.77, 2.67, 18.71], [-1.87, 1.38, 20.1], [-1.87, 4.05, 20.0], [-3.8, 2.67, 21.38], [1.9, 5.34, 21.4], [0.02, 5.35, 21.39], [-1.82, 3.92, 22.6], [-1.85, 1.25, 22.87], [-0.05, 5.33, 24.07], [-1.89, 2.74, 23.98], [-3.76, 2.61, 23.92], [-1.96, 4.1, 25.2], [-1.82, 1.91, 36.23], [0.18, 6.57, 35.37], [-0.25, 2.55, 34.74], [-0.08, 6.51, 33.36], [-0.51, 2.49, 32.62], [-2.34, 1.8, 31.95], [-0.74, 2.43, 30.56], [-2.59, 1.73, 29.94], [-0.66, 6.41, 29.31], [-2.81, 1.73, 27.94], [-2.6, 3.69, 27.16], [-1.24, 2.12, 26.49], [0.07, 4.58, 36.23], [-1.71, 3.9, 35.37], [1.64, 5.22, 34.74], [-1.96, 3.85, 33.36], [1.38, 5.16, 32.62], [-0.45, 4.47, 31.95], [1.15, 5.08, 30.58], [-0.66, 4.4, 29.85], [-2.49, 3.72, 29.23], [-0.72, 4.39, 27.71], [-0.99, 6.5, 27.33], [0.56, 6.06, 26.2], [-7.96, 9.25, 36.23], [1.6, 3.24, 35.37], [-6.38, 9.89, 34.74], [1.34, 3.18, 33.36], [-6.64, 9.83, 32.62], [-8.47, 9.14, 31.95], [-6.93, 9.77, 30.56], [2.56, 3.71, 29.86], [0.75, 2.99, 29.05], [2.4, 3.53, 27.79], [2.3, 5.55, 27.16], [-7.41, 9.76, 26.58], [-9.84, 6.58, 36.23], [-0.29, 0.57, 35.37], [-8.27, 7.22, 34.74], [-0.55, 0.51, 33.36], [-8.53, 7.16, 32.62], [-10.36, 6.48, 31.95], [-8.79, 7.08, 30.55], [0.68, 1.05, 29.87], [2.63, 5.72, 29.19], [0.47, 0.97, 27.78], [0.64, 2.85, 26.91], [-9.29, 6.88, 26.01], [-4.65, 8.59, 36.23], [-6.43, 7.91, 35.37], [-6.86, 3.88, 34.74], [-6.68, 7.85, 33.36], [-7.11, 3.83, 32.62], [-5.17, 8.48, 31.95], [-7.4, 3.78, 30.56], [-5.49, 8.42, 29.91], [-7.3, 7.72, 29.08], [-5.69, 8.42, 27.79], [-9.29, 5.02, 27.05], [-7.72, 3.72, 26.65], [-6.54, 5.92, 36.23], [-8.31, 5.24, 35.37], [-4.97, 6.55, 34.74], [-8.57, 5.18, 33.36], [-5.22, 6.49, 32.62], [-7.05, 5.81, 31.95], [-5.48, 6.43, 30.57], [-7.33, 5.75, 29.87], [-9.16, 5.06, 29.18], [-7.44, 5.71, 27.77], [-7.39, 7.59, 26.96], [-5.7, 6.95, 25.72], [-5.12, 2.58, 36.23], [-3.12, 7.24, 35.37], [-3.55, 3.21, 34.74], [-3.38, 7.18, 33.36], [-3.81, 3.16, 32.62], [-1.86, 7.81, 31.95], [-4.05, 3.11, 30.58], [-2.14, 7.78, 29.97], [-3.98, 7.1, 29.25], [-2.4, 7.84, 27.9], [-5.87, 4.41, 27.12], [-4.41, 3.02, 26.64], [-3.24, 5.25, 36.23], [-5.01, 4.57, 35.37], [-1.67, 5.88, 34.74], [-5.27, 4.51, 33.36], [-1.92, 5.83, 32.62], [-3.75, 5.14, 31.95], [-2.13, 5.76, 30.59], [-3.98, 5.1, 29.9], [-5.82, 4.42, 29.26], [-4.05, 5.09, 27.82], [-4.22, 7.08, 27.24], [-1.81, 6.73, 25.36]], "largest_force_eV_per_A": 0.074}, "notes_on_the_results": {"warnings": ["LaAlO₃'s bare levels, and so the dipole, are those of its partly filled plane, and may be far from a real surface's. So may the line-up, where the crystals hardly bond.", "The joined cell has rearranged, moving an atom of H in ZrH₂ by 1.8 Å, and another search could end elsewhere.", "The crystals have begun to react or mix, and the values include that. These atoms have lost at least half of their shortest bonds to their own crystal, and are bonded to the other: 1 H of ZrH₂ (from Zr to La)."]}, "run_times": ["structure search with the learned potential PET-MAD and D3 (236 atoms): 940 s on 16 vCPUs (AMD EPYC).", "r²SCAN+rVV10 potentials and edges of a bulk crystal in our DFT code (5 atoms): 4 s on 16 vCPUs (AMD EPYC).", "HSE06 band edges of a bulk crystal in our DFT code (5 atoms): 5 s on 16 vCPUs (AMD EPYC).", "r²SCAN+rVV10 relaxation of a slab in our DFT code, 3 runs (96 to 236 atoms): 107 to 977 s each on 16 vCPUs (AMD EPYC, Intel Xeon).", "r²SCAN+rVV10 single point of a slab in our DFT code (236 atoms): 586 s on 60 vCPUs (Intel Xeon).", "r²SCAN+rVV10 single point of a slab in our DFT code, 2 runs (96 to 140 atoms): 82 to 341 s each on 16 vCPUs (Intel Xeon)."]}